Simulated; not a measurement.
{"series": "The 180° wall on (10-10), the zigzag inversion boundary IDB*, in AlN, with Ga in place of Al, neutral, at (0.333, 0.667, 0) of the non-polar parent's cell", "what_changes": "the cell's width", "about": "These values are gathered from the members' own records, and the series may have further members that aren't given here. A pair of members is compared in the methods that have both. The methods disagree on it if two put it in opposite orders, each by more than any stated margin, and it's otherwise too close to tell if one is within that margin. Signs are counted likewise. A percentage is null where the mean size is within the margin. Agreement between methods doesn't show that they're right.", "quantities": [{"quantity": "the defect's binding energy to the wall, in eV", "methods_and_checks": ["Plane-wave PAW DFT at 0 K in the DFT code. The structures are r²SCAN+rVV10's, and the other methods are single points on those, scaled to their own lattices. No measured binding energy was found. In cells of 1.5 to 2.25 times the area, those of 54 cases in wurtzites changed on average by 7% of their mean size (one more took another form), three in PbTiO₃ by 27% and nine in HfO₂ by 23%."], "members": [{"member": "one defect to 93 Å²", "r²SCAN+rVV10": 0.001, "r²SCAN": 0.001, "PBEsol": 0.001, "LDA": 0.001, "HSE06": 0.001}, {"member": "one defect to 185 Å²", "r²SCAN+rVV10": 0.001, "r²SCAN": 0.001, "PBEsol": 0.001, "LDA": 0.001, "HSE06": 0.001}], "agreement": {"margin": 0.02, "all methods": {"on_each_member's_sign": {"agree": 0, "disagree": 0, "too_close_to_tell": 2}, "on_each_pair's_order": {"agree": 0, "disagree": 0, "too_close_to_tell": 1}}, "r²SCAN against r²SCAN+rVV10": {"on_each_member's_sign": {"agree": 0, "disagree": 0, "too_close_to_tell": 2}, "on_each_pair's_order": {"agree": 0, "disagree": 0, "too_close_to_tell": 1}, "mean_difference": 0.0, "mean_absolute_difference_as_percent_of_the_mean_size": null, "mean_absolute_difference_in_changes_between_members_as_percent_of_their_mean_size": null}, "PBEsol against r²SCAN+rVV10": {"on_each_member's_sign": {"agree": 0, "disagree": 0, "too_close_to_tell": 2}, "on_each_pair's_order": {"agree": 0, "disagree": 0, "too_close_to_tell": 1}, "mean_difference": 0.0, "mean_absolute_difference_as_percent_of_the_mean_size": null, "mean_absolute_difference_in_changes_between_members_as_percent_of_their_mean_size": null}, "LDA against r²SCAN+rVV10": {"on_each_member's_sign": {"agree": 0, "disagree": 0, "too_close_to_tell": 2}, "on_each_pair's_order": {"agree": 0, "disagree": 0, "too_close_to_tell": 1}, "mean_difference": 0.0, "mean_absolute_difference_as_percent_of_the_mean_size": null, "mean_absolute_difference_in_changes_between_members_as_percent_of_their_mean_size": null}, "HSE06 against r²SCAN+rVV10": {"on_each_member's_sign": {"agree": 0, "disagree": 0, "too_close_to_tell": 2}, "on_each_pair's_order": {"agree": 0, "disagree": 0, "too_close_to_tell": 1}, "mean_difference": 0.0, "mean_absolute_difference_as_percent_of_the_mean_size": null, "mean_absolute_difference_in_changes_between_members_as_percent_of_their_mean_size": null}}}, {"quantity": "the barrier of the step through the defect, as the mean of its two directions, less the clean wall's, in eV", "methods_and_checks": ["Plane-wave PAW DFT at 0 K in the DFT code. The structures are r²SCAN+rVV10's, and the other methods are single points on those, scaled to their own lattices. These barriers are for a periodic cell, and none has been checked against a measurement. In AlN eight defects' effects on one changed by 100% of their mean size, on average, in a cell of twice the area. The wall was held flat, so that all the rows of atoms in one plane reverse together. A wall that moves row by row meets lower barriers."], "members": [{"member": "one defect to 93 Å²", "r²SCAN+rVV10": 0.073, "r²SCAN": 0.075, "PBEsol": 0.064, "LDA": 0.066, "HSE06": 0.076}, {"member": "one defect to 185 Å²", "r²SCAN+rVV10": 0.049, "r²SCAN": 0.05, "PBEsol": 0.043, "LDA": 0.045, "HSE06": 0.05}], "agreement": {"margin": 0.02, "all methods": {"on_each_member's_sign": {"agree": 2, "disagree": 0}, "on_each_pair's_order": {"agree": 1, "disagree": 0}}, "r²SCAN against r²SCAN+rVV10": {"on_each_member's_sign": {"agree": 2, "disagree": 0}, "on_each_pair's_order": {"agree": 1, "disagree": 0}, "mean_difference": 0.0015, "mean_absolute_difference_as_percent_of_the_mean_size": 2.5, "mean_absolute_difference_in_changes_between_members_as_percent_of_their_mean_size": 4.2}, "PBEsol against r²SCAN+rVV10": {"on_each_member's_sign": {"agree": 2, "disagree": 0}, "on_each_pair's_order": {"agree": 1, "disagree": 0}, "mean_difference": -0.0075, "mean_absolute_difference_as_percent_of_the_mean_size": 12.3, "mean_absolute_difference_in_changes_between_members_as_percent_of_their_mean_size": 12.5}, "LDA against r²SCAN+rVV10": {"on_each_member's_sign": {"agree": 2, "disagree": 0}, "on_each_pair's_order": {"agree": 1, "disagree": 0}, "mean_difference": -0.0055, "mean_absolute_difference_as_percent_of_the_mean_size": 9.0, "mean_absolute_difference_in_changes_between_members_as_percent_of_their_mean_size": 12.5}, "HSE06 against r²SCAN+rVV10": {"on_each_member's_sign": {"agree": 2, "disagree": 0}, "on_each_pair's_order": {"agree": 1, "disagree": 0}, "mean_difference": 0.002, "mean_absolute_difference_as_percent_of_the_mean_size": 3.3, "mean_absolute_difference_in_changes_between_members_as_percent_of_their_mean_size": 8.3}}}, {"quantity": "the highest climb to pass the defect, in the harder direction, less the clean wall's barrier, in eV", "methods_and_checks": ["Plane-wave PAW DFT at 0 K in the DFT code. The structures are r²SCAN+rVV10's, and the other methods are single points on those, scaled to their own lattices. These barriers are for a periodic cell, and none has been checked against a measurement. In AlN eight defects' effects on one changed by 100% of their mean size, on average, in a cell of twice the area. The wall was held flat, so that all the rows of atoms in one plane reverse together. A wall that moves row by row meets lower barriers."], "members": [{"member": "one defect to 93 Å²", "r²SCAN+rVV10": 0.133, "r²SCAN": 0.134, "PBEsol": 0.117, "LDA": 0.121, "HSE06": 0.131}, {"member": "one defect to 185 Å²", "r²SCAN+rVV10": 0.109, "r²SCAN": 0.109, "PBEsol": 0.095, "LDA": 0.1, "HSE06": 0.105}], "agreement": {"margin": 0.02, "all methods": {"on_each_member's_sign": {"agree": 2, "disagree": 0}, "on_each_pair's_order": {"agree": 1, "disagree": 0}}, "r²SCAN against r²SCAN+rVV10": {"on_each_member's_sign": {"agree": 2, "disagree": 0}, "on_each_pair's_order": {"agree": 1, "disagree": 0}, "mean_difference": 0.0005, "mean_absolute_difference_as_percent_of_the_mean_size": 0.4, "mean_absolute_difference_in_changes_between_members_as_percent_of_their_mean_size": 4.2}, "PBEsol against r²SCAN+rVV10": {"on_each_member's_sign": {"agree": 2, "disagree": 0}, "on_each_pair's_order": {"agree": 1, "disagree": 0}, "mean_difference": -0.015, "mean_absolute_difference_as_percent_of_the_mean_size": 12.4, "mean_absolute_difference_in_changes_between_members_as_percent_of_their_mean_size": 8.3}, "LDA against r²SCAN+rVV10": {"on_each_member's_sign": {"agree": 2, "disagree": 0}, "on_each_pair's_order": {"agree": 1, "disagree": 0}, "mean_difference": -0.0105, "mean_absolute_difference_as_percent_of_the_mean_size": 8.7, "mean_absolute_difference_in_changes_between_members_as_percent_of_their_mean_size": 12.5}, "HSE06 against r²SCAN+rVV10": {"on_each_member's_sign": {"agree": 2, "disagree": 0}, "on_each_pair's_order": {"agree": 1, "disagree": 0}, "mean_difference": -0.003, "mean_absolute_difference_as_percent_of_the_mean_size": 2.5, "mean_absolute_difference_in_changes_between_members_as_percent_of_their_mean_size": 8.3}}}]}